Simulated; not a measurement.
{"series": "Adsorption of SiH3(NMe2) on fluorinated SiO₂", "what_changes": "its form and face", "about": "These values are gathered from the members' own records, and the series may have further members that aren't given here. A pair of members is compared in the methods that have both. The methods disagree on it if two put it in opposite orders, each by more than any stated margin, and it's otherwise too close to tell if one is within that margin. Signs are counted likewise. A percentage is null where the mean size is within the margin. Agreement between methods doesn't show that they're right.", "quantities": [{"quantity": "adsorption energy, in eV", "methods_and_checks": ["Plane-wave PAW DFT, with one adsorbate in a periodic slab's cell. A learned potential proposed the poses, r²SCAN+rVV10 relaxed the best, and the other functionals took its lowest structure, which they relaxed again on metals and left as it was elsewhere, so another form may be lower in them. Each value is for the lowest structure found in which the adsorbate stays whole, counted from the clean slab and the free adsorbate, and is negative for binding. A member that reacted in every start, or in effect in its lowest structure, is missing. Reactions weren't searched for and no barrier was calculated, so a member with no remark on a lower product may be only metastable too. Members can also differ in their cell, as each one's coverage shows, and unlike surfaces in their slab's thickness and in how fully they're ended."], "members": [{"member": "α-quartz SiO₂(0001) with 9.7 F per nm²", "note": "0.7 per nm²; no bond to the surface; its class is unchecked against measurements", "r²SCAN+rVV10": -0.34, "rev-vdW-DF2": -0.26, "RPBE-D3": -0.26, "HSE06-D3": -0.33, "ωB97M-V": -0.34}, {"member": "α-cristobalite SiO₂(101) with 4.9 F per nm²", "note": "0.6 per nm²; no bond to the surface; its class is unchecked against measurements", "r²SCAN+rVV10": -0.4, "rev-vdW-DF2": -0.33, "RPBE-D3": -0.35, "HSE06-D3": -0.44, "ωB97M-V": -0.42}, {"member": "amorphous SiO₂ with 4.1 F per nm²", "note": "0.7 per nm²; no bond to the surface, reaching below the outermost atoms; counted from a metastable form of the clean slab; its class is unchecked against measurements", "r²SCAN+rVV10": -0.54, "rev-vdW-DF2": -0.49, "RPBE-D3": -0.48, "HSE06-D3": -0.63, "ωB97M-V": -0.6}], "agreement": {"margin": 0.05, "all methods": {"on_each_member's_sign": {"agree": 3, "disagree": 0}, "on_each_pair's_order": {"agree": 3, "disagree": 0}}, "rev-vdW-DF2 against r²SCAN+rVV10": {"on_each_member's_sign": {"agree": 3, "disagree": 0}, "on_each_pair's_order": {"agree": 3, "disagree": 0}, "mean_difference": 0.0667, "mean_absolute_difference_as_percent_of_the_mean_size": 15.6, "mean_absolute_difference_in_changes_between_members_as_percent_of_their_mean_size": 15.0}, "RPBE-D3 against r²SCAN+rVV10": {"on_each_member's_sign": {"agree": 3, "disagree": 0}, "on_each_pair's_order": {"agree": 3, "disagree": 0}, "mean_difference": 0.0633, "mean_absolute_difference_as_percent_of_the_mean_size": 14.8, "mean_absolute_difference_in_changes_between_members_as_percent_of_their_mean_size": 15.0}, "HSE06-D3 against r²SCAN+rVV10": {"on_each_member's_sign": {"agree": 3, "disagree": 0}, "on_each_pair's_order": {"agree": 3, "disagree": 0}, "mean_difference": -0.04, "mean_absolute_difference_as_percent_of_the_mean_size": 10.9, "mean_absolute_difference_in_changes_between_members_as_percent_of_their_mean_size": 50.0}, "ωB97M-V against r²SCAN+rVV10": {"on_each_member's_sign": {"agree": 3, "disagree": 0}, "on_each_pair's_order": {"agree": 3, "disagree": 0}, "mean_difference": -0.0267, "mean_absolute_difference_as_percent_of_the_mean_size": 6.2, "mean_absolute_difference_in_changes_between_members_as_percent_of_their_mean_size": 30.0}}}]}